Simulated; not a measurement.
{"formula": "AcTiO3Cl", "space_group": "C2/m", "property": "Bader charges", "method": {"name": "r²SCAN, with Bader's analysis of the density", "program": "our DFT code", "known_error": "In our tests on over 100 crystals, our DFT code's and VASP's mean charges of an element differed by 0.01 e in the median, and by about 0.3 e at most, in perchlorates, where our DFT code's match a calculation with all the electrons."}, "notes": ["Sites are numbered by element in the order of the structure's list, and are given only where an element's atoms differ by 0.05 e or more.", "A Bader charge is not an oxidation state: in a salt it's usually smaller, and in an alloy it also counts how the atoms share the space.", "Our own script averages the atoms' charges, and gives any maximum of the density on a bond between two like atoms of a non-metal or metalloid to those atoms.", "The values leave out spin–orbit coupling.", "The remaining notes are on the crystal's structure and ground state.", "In a wide-gap oxide of Ti, V, Nb, Ta, Mo or W, the gap in r²SCAN is typically 0 to 15% below the measured edge of absorption, by our tests."], "structure": {"cell": {"a": 9.799, "b": 4.095, "c": 10.978, "beta": 105.91}, "sites": [["Ac", "4i", 0.2201, 0, 0.2131], ["Ti", "4i", 0.3746, 0, 0.556], ["O", "4i", 0.1697, 0, 0.4466], ["O", "4i", 0.352, 0, 0.7193], ["O", "4i", 0.4271, 0, 0.3899], ["Cl", "4i", 0.1129, 0, 0.9054]], "relaxed_in": "r²SCAN", "starting_structure": "a guess, made by putting other elements into another crystal's structure, and relaxing or resizing it with learned potentials"}, "values": {"mean_charges_e": {"Ac": 2.3, "Ti": 2.34, "O": -1.28, "Cl": -0.81}, "charges_of_unlike_sites_e": {"O1": -1.29, "O2": -1.31, "O3": -1.25}, "mean_basin_volumes_Å3": {"Ac": 22.6, "Ti": 7.2, "O": 14.9, "Cl": 31.1}}, "ground_state": {"method": "r²SCAN", "program": "our DFT code", "energy_above_hull_meV_per_atom": 37, "magnetic_order": "none"}, "run_times": {"this_property": ["Our DFT code, r²SCAN single point with Bader charges (12 atoms, 200 k-points): 32 s on 4 vCPUs (Intel Xeon)."]}}